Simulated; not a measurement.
{"formula": "Gd4Zr3O12", "space_group": "P-1", "property": "effective masses", "method": {"name": "r²SCAN without spin–orbit coupling or phonons, as the bare bands' conductivity masses, averaged over each edge's carriers at 300 K", "program": "The DFT code and BoltzTraP2 26.3.1"}, "notes": ["A carrier's mass is the harmonic mean over directions.", "The distance to the next band is the least at one k-point, among the states within 0.1 eV of the edge.", "Spin–orbit coupling on its heavy atoms can change the masses markedly.", "The moments are held in their order, which a real crystal may have lost at 300 K. Another order, even of nearly the same energy, can halve or double a heavy mass.", "Coordinates of k are in the reciprocal axes of the conventional cell.", "The remaining notes are on the crystal's structure and ground state.", "The gap in r²SCAN is typically 20 to 30% too narrow, by our tests.", "r²SCAN can choose the wrong magnetic order, or give one to a crystal that really has none."], "caution": "Some of these results are doubtful; see the notes after them.", "structure": {"cell": {"a": 6.422, "b": 6.518, "c": 12.87, "alpha": 99.2, "beta": 99.13, "gamma": 99.34}, "sites": [["Gd", "2i", 0.1152, 0.1327, 0.4005], ["Gd", "2i", 0.1917, 0.3887, 0.6819], ["Gd", "2i", 0.206, 0.3897, 0.1811], ["Gd", "2i", 0.3567, 0.6973, 0.9489], ["Zr", "2i", 0.1075, 0.1424, 0.9049], ["Zr", "2i", 0.3524, 0.6711, 0.448], ["Zr", "2i", 0.4901, 0.9928, 0.7464], ["O", "2i", 0.0612, 0.8344, 0.9618], ["O", "2i", 0.0684, 0.4113, 0.8431], ["O", "2i", 0.0926, 0.8176, 0.462], ["O", "2i", 0.0965, 0.4367, 0.3434], ["O", "2i", 0.1804, 0.0554, 0.7185], ["O", "2i", 0.187, 0.0316, 0.2046], ["O", "2i", 0.313, 0.3994, 0.0261], ["O", "2i", 0.3297, 0.4224, 0.5325], ["O", "2i", 0.4194, 0.0733, 0.9043], ["O", "2i", 0.4289, 0.7017, 0.2962], ["O", "2i", 0.4284, 0.685, 0.7788], ["O", "2i", 0.479, 0.1168, 0.41]], "relaxed_in": "r²SCAN", "starting_structure": "a guess, made by putting other elements into another crystal's structure, and relaxing or resizing it with learned potentials"}, "values": {"electron_mass_mₑ": 8.0, "electron_masses_by_direction_mₑ": {"at 3° from b": 3.8, "at 15° from c": 11, "at 9° from the normal to the bc plane": 42}, "electron_density_of_states_mass_mₑ": 8.4, "effective_density_of_conduction_states_at_300_K_per_cm3": 6.1e+20, "conduction_bottom_at": "Γ", "distance_to_the_next_conduction_band_of_its_spin_eV": 0.04, "hole_mass_mₑ": 14, "hole_masses_by_direction_mₑ": {"at 14° from [110]": 8.8, "at 20° from the normal to the ab plane": 15, "at 19° from [1−10]": 32}, "hole_density_of_states_mass_mₑ": 9.0, "effective_density_of_valence_states_at_300_K_per_cm3": 6.8e+20, "valence_top_at": "zone-boundary point k = (0, 0.5, −0.5)", "distance_to_the_next_valence_band_of_its_spin_eV": 0.03}, "ground_state": {"method": "r²SCAN", "program": "dft", "energy_above_hull_meV_per_atom": 11, "magnetic_order": "antiferromagnetic", "kind_of_order_is_decided_in_this_method": false}, "notes_on_the_results": {"notes": ["The conduction bottom may be gadolinium's empty 4f level, as it chiefly was in 13 of the 29 crystals with Gd and a gap over 4 eV whose edges we analysed. The electrons' masses then depend strongly on where that level falls, and in one repeat a second code's was nearly three times as heavy.", "The remaining notes are on the crystal's structure and ground state.", "The crystal lies 11 meV per atom above another structure of this formula, one built by analogy with a form of Y₄Zr₃O₁₂, in space group P-1 too but with its atoms arranged differently.", "The magnetic order is undecided, since the lowest states are too close to rank with confidence."], "on_the_method": {"known_error": "We have no test on magnets or on bands as narrow as its electrons' and holes', whose masses depend strongly on the functional, and whose real carriers often hop as small polarons."}}, "run_times": {"this_property": ["r²SCAN single point with band energies, 7 runs (38 atoms, 100 k-points, spin-polarised): from 2.7 min (bands at 71 k-points) to 5.4 min (bands at 160 k-points) on 16 vCPUs (AMD EPYC), summing to 28 min.", "BoltzTraP2, band interpolation and Boltzmann transport (38 atoms, 30 bands, 332 irreducible k-points): 7 s on 4 vCPUs (AMD EPYC).", "Together these used 7.5 vCPU-hours."]}}